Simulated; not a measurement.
{"series": "Adsorption of MeOH on rutile TiO₂(110)", "what_changes": "how the surface is ended", "about": "These values are gathered from the members' own records, and the series may have further members that aren't given here. A pair of members is compared in the methods that have both. The methods disagree on it if two put it in opposite orders, each by more than any stated margin, and it's otherwise too close to tell if one is within that margin. Signs are counted likewise. A percentage is null where the mean size is within the margin. Agreement between methods doesn't show that they're right.", "quantities": [{"quantity": "adsorption energy, in eV", "methods_and_checks": ["Plane-wave PAW DFT, with one adsorbate in a periodic slab's cell. A learned potential proposed the poses, r²SCAN+rVV10 relaxed the best, and the other functionals took its lowest structure, which they relaxed again on metals and left as it was elsewhere, so another form may be lower in them. Each value is for the lowest structure found in which the adsorbate stays whole, counted from the clean slab and the free adsorbate, and is negative for binding. A member that reacted in every start, or in effect in its lowest structure, is missing. Reactions weren't searched for and no barrier was calculated, so a member with no remark on a lower product may be only metastable too. Members can also differ in their cell, as each one's coverage shows, and unlike surfaces in their slab's thickness and in how fully they're ended."], "members": [{"member": "bare rutile TiO₂(110)", "note": "0.9 per nm²; O bonded to the surface's Ti at 2.15 Å, hydrogen-bonded", "r²SCAN+rVV10": -1.38, "rev-vdW-DF2": -1.21, "RPBE-D3": -1.1, "HSE06-D3": -1.32, "ωB97M-V": -1.37}, {"member": "chlorinated rutile TiO₂(110), with 2.6 terminal Cl and 2.6 bridging Cl per nm²", "note": "0.9 per nm²; O bonded to the surface's Ti at 2.07 Å, hydrogen-bonded; its class is unchecked against measurements", "r²SCAN+rVV10": -1.51, "rev-vdW-DF2": -1.31, "RPBE-D3": -1.14, "HSE06-D3": -1.48, "ωB97M-V": -1.53}, {"member": "fluorinated rutile TiO₂(110), with 5.2 terminal F and 5.2 bridging F per nm²", "note": "0.9 per nm²; O bonded to the surface's Ti at 2.18 Å, hydrogen-bonded; counted from a metastable form of the clean slab; its class is unchecked against measurements", "r²SCAN+rVV10": -0.6, "rev-vdW-DF2": -0.45, "RPBE-D3": -0.25, "HSE06-D3": -0.48, "ωB97M-V": -0.53}], "agreement": {"margin": 0.05, "all methods": {"on_each_member's_sign": {"agree": 3, "disagree": 0}, "on_each_pair's_order": {"agree": 2, "disagree": 0, "too_close_to_tell": 1}}, "rev-vdW-DF2 against r²SCAN+rVV10": {"on_each_member's_sign": {"agree": 3, "disagree": 0}, "on_each_pair's_order": {"agree": 3, "disagree": 0}, "mean_difference": 0.173, "mean_absolute_difference_as_percent_of_the_mean_size": 14.9, "mean_absolute_difference_in_changes_between_members_as_percent_of_their_mean_size": 5.5}, "RPBE-D3 against r²SCAN+rVV10": {"on_each_member's_sign": {"agree": 3, "disagree": 0}, "on_each_pair's_order": {"agree": 2, "disagree": 0, "too_close_to_tell": 1}, "mean_difference": 0.333, "mean_absolute_difference_as_percent_of_the_mean_size": 28.7, "mean_absolute_difference_in_changes_between_members_as_percent_of_their_mean_size": 9.9}, "HSE06-D3 against r²SCAN+rVV10": {"on_each_member's_sign": {"agree": 3, "disagree": 0}, "on_each_pair's_order": {"agree": 3, "disagree": 0}, "mean_difference": 0.07, "mean_absolute_difference_as_percent_of_the_mean_size": 6.0, "mean_absolute_difference_in_changes_between_members_as_percent_of_their_mean_size": 9.9}, "ωB97M-V against r²SCAN+rVV10": {"on_each_member's_sign": {"agree": 3, "disagree": 0}, "on_each_pair's_order": {"agree": 3, "disagree": 0}, "mean_difference": 0.02, "mean_absolute_difference_as_percent_of_the_mean_size": 2.9, "mean_absolute_difference_in_changes_between_members_as_percent_of_their_mean_size": 9.9}}}]}